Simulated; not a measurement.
{"series": "Thermal ALD from Ni(PF3)4 and SiH3CH3", "what_changes": "the film or its face", "about": "These values are gathered from the members' own records, and the series may have further members that aren't given here. A pair of members is compared in the methods that have both. The methods disagree on it if two put it in opposite orders, each by more than any stated margin, and it's otherwise too close to tell if one is within that margin. Signs are counted likewise. A percentage is null where the mean size is within the margin. Agreement between methods doesn't show that they're right.", "quantities": [{"quantity": "the width of the film's window of self-limited growth up to 400 °C, in K (25 for each temperature in it)", "methods_and_checks": ["Our own mean-field simulations of thermal ALD on one face of the film, every 25 °C from 50 to 650 °C, with rate constants from plane-wave DFT: rev-vdW-DF2's structures and vibrations, and each functional's single points. Doses are 10 Pa of the precursor for 2 s and 100 Pa of each co-reactant for 10 s. optB88-vdW is close kin to rev-vdW-DF2, and RPBE has no dispersion, which can give a molecule a false barrier to landing. The model has only the film's own surface and buries free carbon only where a quantity says so, so it can miss the decomposition that ends a real window. It assumes that by-products never return, so that an uphill cycle can run, that a dose of Si or B limits itself, and that just one layer of a compound film can react in a cycle, and mixes freely. It also assumes that H and a co-reactant's own species don't crowd the precursor's, though in DFT's layers they do. Many windows rest on that, so a note gives rev-vdW-DF2's value with shared crowding where it differs. Each cycle has its own list of steps, whose choice can change a carbon-bearing precursor's growth hundreds of times, and decide whether there is any. A full layer can jam, since a step's products need their whole size in it, which can give a false lack of growth. Growth can be very sensitive to those sizes: making one residue 7% smaller cut one cycle's a hundredfold, and giving fragments that differ only in H their own sizes, in place of one, moved some onsets by over 200 K, in several functionals alike. Growth counts as the film's where it's near its composition, the precursor doesn't go on depositing with its residues, and no one foreign solid stays favoured, with over one atom a nm² of its foreign elements on the face, through all the doses (in unlimited growth, the precursor's) of the last cycle, or of most of the last ones where they swing. One usually is after some dose, so a real film may be impure. Growth doesn't count as self-limited where a longer dose of the precursor, or of a co-reactant with Al or Zn, was found to raise the deposit steeply, to several layers. All four functionals put every checked deposition from a halide, a carbonyl or RuO4 too far uphill, by about half of its enthalpy's mean size, so a lack of growth, or etching, may be false even where they agree. This model missed our pass mark against published processes (70% of each outcome right, and temperatures within 50 K, better than guessing their median and 75% in order). So did an earlier version, whose cases guided its changes. It ran at its own doses, on flat faces, and is fitted to no case, but wasn't built blind to any. Growth counted, self-limited or not, at any temperature that the paper tried, unless one foreign solid stayed favoured. The figures are rev-vdW-DF2's. Its new cases are too few for a pass. Of 6 processes that grew the metal, it grew it in 3, but all of those are just old cases with one more dose. In 6 that grew an oxide or a nitride, it grew no metal, but nothing else either. For 7 precursors, its temperatures of decomposition were a mean 219 K from the published ones (42% of the absolute temperature; +162 K with its sign), or 120 K (23%; +40 K) if their carbon can become graphite, against 85 K for guessing their median. Many of the published ones are only upper bounds, and one is disputed. On the old cases, which are no test of the changes, it grew the metal in 19 of the 24 that did (RPBE in 4, and rev-vdW-DF2 in 2 if every adsorbate crowds every other), and wrongly in 3 of the 11 that didn't. It was off by 78 K (16%; +58 K) in 18 lowest reported temperatures of growth, against 47 K for guessing, and by 267 K (50%; +255 K) in 8 of decomposition, or 126 K (24%; +37 K) with graphite, against 86 K. Temperatures outside 50 to 650 °C count as those ends, and without graphite 9 of the 15 precursors didn't decompose below 650 °C. Most of the processes that grew the metal burn the ligands of Ru, Rh or Ir, and none confirms the model's growth from a chloride, or of a silicide or an aluminide. The model also missed our pass mark on published processes for Co, Cu, Ni, Pt, W and four nitrides, with no silicide or aluminide among them. They were listed beforehand, but the model was then changed after runs on closely related cycles, and a few weren't calculated. In rev-vdW-DF2 it grew the metal in 13 of 15 that did (7 if every adsorbate crowds every other, and 4 in RPBE), though two of those were only a Cu precursor's own decomposition. The count stayed at 13 until more of nitrogen's steps were added, which made it 14, but that came after these results had been seen, so the gain is no test. It grew the metal in just 2 of 12 more that had been set aside as poorer tests. It grew a conducting nitride in 2 of 10 that did, and only from 450 °C. Of 28 that gave an oxide, another nitride or nothing, it wrongly grew the conductor in 11 (4 with that crowding), and nothing in 14. With O₂ or O₃ as the only co-reactant, all 12 processes of Co, Cu, Ni and W really gave oxides, but it gave the metal in 7. It was off by a mean 122 K (23% of the absolute temperature; +89 K with its sign) in 11 lowest reported temperatures of growth, most of all on the nitrides, against 79 K for guessing their median. In 11 temperatures of decomposition, many only bounds and none on Cu or Ni, it was off by 264 K (51%; +264 K), or 135 K (26%; +84 K) with graphite, against 66 K. Those figures count as 650 °C the 2 that didn't grow below that, and the 7 that didn't decompose (1 with graphite)."], "members": [{"member": "NiSi(010)", "rev-vdW-DF2": 0.0, "r²SCAN+rVV10": 0.0, "optB88-vdW": 0.0, "RPBE": 0.0}, {"member": "NiSi(111)", "rev-vdW-DF2": 0.0, "r²SCAN+rVV10": 0.0, "optB88-vdW": 0.0, "RPBE": 0.0}, {"member": "NiSi₂(111)", "note": "Near or below the simulated amounts of CH3*, DFT's layers rebuild the face or react, so their saturation is unsure, and a real face may go on reacting.", "rev-vdW-DF2": 0.0, "r²SCAN+rVV10": 0.0, "optB88-vdW": 0.0, "RPBE": 0.0}, {"member": "δ-Ni₂Si(100)", "note": "Any metal from the precursor by itself grows at this compound face's rates, though it would soon cover the face, so such growth may be false. Growth counts as self-limited at 125 °C in optB88-vdW, though it's unlimited at a lower temperature. Only thresholds tell the two apart, so it may still rise in step with the dose. Near or below the simulated amounts of Si*, DFT's layers rebuild the face or react, so their saturation is unsure, and a real face may go on reacting.", "rev-vdW-DF2": 0.0, "r²SCAN+rVV10": 0.0, "optB88-vdW": 0.0, "RPBE": 0.0}], "agreement": {"margin": 25.0, "all methods but RPBE": {"on_each_member's_sign": {"agree": 0, "disagree": 0, "too_close_to_tell": 4}, "on_each_pair's_order": {"agree": 0, "disagree": 0, "too_close_to_tell": 6}}, "all methods": {"on_each_member's_sign": {"agree": 0, "disagree": 0, "too_close_to_tell": 4}, "on_each_pair's_order": {"agree": 0, "disagree": 0, "too_close_to_tell": 6}}, "r²SCAN+rVV10 against rev-vdW-DF2": {"on_each_member's_sign": {"agree": 0, "disagree": 0, "too_close_to_tell": 4}, "on_each_pair's_order": {"agree": 0, "disagree": 0, "too_close_to_tell": 6}, "mean_difference": 0.0, "mean_absolute_difference_as_percent_of_the_mean_size": null, "mean_absolute_difference_in_changes_between_members_as_percent_of_their_mean_size": null}, "optB88-vdW against rev-vdW-DF2": {"on_each_member's_sign": {"agree": 0, "disagree": 0, "too_close_to_tell": 4}, "on_each_pair's_order": {"agree": 0, "disagree": 0, "too_close_to_tell": 6}, "mean_difference": 0.0, "mean_absolute_difference_as_percent_of_the_mean_size": null, "mean_absolute_difference_in_changes_between_members_as_percent_of_their_mean_size": null}, "RPBE against rev-vdW-DF2": {"on_each_member's_sign": {"agree": 0, "disagree": 0, "too_close_to_tell": 4}, "on_each_pair's_order": {"agree": 0, "disagree": 0, "too_close_to_tell": 6}, "mean_difference": 0.0, "mean_absolute_difference_as_percent_of_the_mean_size": null, "mean_absolute_difference_in_changes_between_members_as_percent_of_their_mean_size": null}}}]}